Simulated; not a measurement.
{"formula": "KAlGe3O8", "space_group": "Cm", "property": "orbital make-up of the electronic states", "method": {"name": "r²SCAN, with Löwdin's projections of the states", "program": "our DFT code", "known_error": "In our tests on 61 crystals, our DFT code and VASP agreed within 0.05 eV on a centre and 1 point on a share nine times in ten, but another choice of orbitals often changes a share by 10 to 60% of itself, and typically moves a centre by 0.1 eV, or by 0.3 for an early metal's d and 0.7 for a metal's p."}, "notes": ["Our DFT code projects the states on free atoms' orbitals, made orthogonal by Löwdin's method, and our own script averages over energy, so counts and shares are approximate.", "A shell's centre is the mean energy of the middle 80% of its filled states, over all its element's atoms, and its marks are the means around their 10% and 90% points. Its count includes its share of the bonds, so a formally empty shell has one too.", "What a shell has below the lowest energy that is counted, as in the 2s bands of N, O and F, is left out, so its count can be short.", "Energies are from the valence-band top, and states are counted down to −12 eV, or −17 for K 3p and Ge 4s. A shell may have gaps between its marks, so its centre is a mean and needn't be a level. Weight in a distant band can pull a mark far out, and the centre too.", "The shares of the highest filled and the lowest empty state are means over any states that are degenerate with them. Those within 0.3 eV can differ, since a flatter band nearby can outweigh that state.", "The remaining notes are on the crystal's structure and ground state.", "The gap in r²SCAN is typically 20 to 30% too narrow, by our tests."], "caution": "Some of these results are doubtful; see the notes after them.", "values": {"filled_shells": {"K 3p": {"electrons_per_atom": 6.0, "centre_eV": -11.6, "lower_mark_eV": -12.3, "upper_mark_eV": -11.2}, "Al 3p": {"electrons_per_atom": 0.7, "centre_eV": -3.5, "lower_mark_eV": -6.0, "upper_mark_eV": -1.6}, "Ge 4s": {"electrons_per_atom": 0.6, "centre_eV": -7.8, "lower_mark_eV": -8.8, "upper_mark_eV": -5.0}, "Ge 4p": {"electrons_per_atom": 1.0, "centre_eV": -4.66, "lower_mark_eV": -6.4, "upper_mark_eV": -2.5}, "O 2p": {"electrons_per_atom": 5.0, "centre_eV": -2.71, "lower_mark_eV": -6.5, "upper_mark_eV": -0.7}}, "shares_within_0.3_eV_of_the_valence_band_top_percent": {"O 2p": 97, "the rest": 2}, "shares_within_0.3_eV_of_the_conduction_band_bottom_percent": {"Ge 4s": 38, "O 2p": 15, "Ge 4p": 2, "the rest": 45}, "shares_of_the_highest_filled_state_percent": {"O 2p": 99, "the rest": 1}, "shares_of_the_lowest_empty_state_percent": {"Ge 4s": 38, "O 2p": 12, "Ge 4p": 2, "the rest": 49}}, "structure": {"cell": {"a": 13.632, "b": 2.877, "c": 9.69, "beta": 134.52}, "sites": [["K", "2a", 0, 0, 0], ["Al", "2a", 0.1474, 0, 0.8161], ["Ge", "2a", 0.3331, 0, 0.4878], ["Ge", "2a", 0.6605, 0, 0.5206], ["Ge", "2a", 0.8413, 0, 0.1739], ["O", "2a", 0.0369, 0, 0.3772], ["O", "2a", 0.2941, 0, 0.6443], ["O", "2a", 0.3316, 0, 0.2943], ["O", "2a", 0.3481, 0, 0.0536], ["O", "2a", 0.6526, 0, 0.9534], ["O", "2a", 0.6616, 0, 0.707], ["O", "2a", 0.6981, 0, 0.3583], ["O", "2a", 0.954, 0, 0.6228]], "relaxed_in": "r²SCAN", "starting_structure": "a guess, made by putting other elements into another crystal's structure, and relaxing or resizing it with learned potentials"}, "ground_state": {"method": "r²SCAN", "program": "our DFT code", "energy_above_hull_meV_per_atom": 0, "magnetic_order": "none"}, "notes_on_the_results": {"notes": ["The highest energy at which K 3p holds most of the states is −10.79 eV, and the next band begins 1.85 eV above that.", "The rest of the states lies in shells that aren't named, such as most elements' outer s, or in no orbital, as between the atoms. At the conduction-band bottom it is so large that the named shells are a poor description. Most metals' empty p shells aren't projected on, so their neighbours' counts and shares take in part of that weight."]}, "run_times": {"this_property": ["Our DFT code, r²SCAN single point with density of states (13 atoms, 9×9×9 k-mesh, 20×20×20 k-mesh for the density of states): 1.8 min on 16 vCPUs (AMD EPYC)."]}}